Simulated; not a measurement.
{"material": "Pm-3n Nb₃Au(110) on F-43m SiC(110)", "family": "metals on semiconductors and insulators", "design": {"substrate": "SiC", "film": "Nb3Au", "fit": 1}, "method": "One abrupt interface between two stoichiometric slabs in vacuum, at 0 K, with the film strained to the substrate. Indices are on the axes of each space group's standard setting. Each crystal was relaxed beforehand in r²SCAN+rVV10 in VASP. The learned potential PET-MAD ranked its faces and endings, and with D3 chose the arrangement, and but for magnetic metals and some other magnets set the film's thinning and inner displacements and each slab's far face, which DFT holds as they are. r²SCAN+rVV10 in our DFT code (PAW, 480 eV, dipole correction) relaxed up to 6 Å on each side of the interface, and the same atoms of each slab alone, for up to three pairs of endings. The values are those of the pair with the highest work of separation less the cost of its two cuts, which is the potential's less what the bare slabs gain in DFT. Band edges are those of the unstrained bulk crystals in HSE06, plus any spin–orbit shift from r²SCAN in VASP, lined up by the atoms' potentials in each slab's middle, and followed to the interface along any field there.", "check_against_measurements": {"summary": "The barriers were compared with published measurements on 249 pairs, whatever face was measured and with a pair's two barriers related by its measured gap, and were 0.45 eV off for electrons and 0.53 for holes (root mean square), with the largest misses on wide gaps. Their differences between two substrates under one metal beat predicting none, though for electrons only narrowly without the gaps of over 5 eV, but those between two metals on one substrate didn't: they were 0.44 eV off against 0.38, though 70% of those measured at 0.2 eV or more had the right sign. The works were compared with those of 62 pairs, mostly from liquid drops on ceramics or glass and then raised by 28% (the median by which the solid metals' calculated surface energies exceed their liquids' measured surface tensions), and were 0.76 J/m² too high on average, most of all on nitrides, SiC and diamond, and their differences were worse than predicting none (1.04 against 0.54 J/m²). The dipole is unchecked. Where two metals' barriers were calculated to differ by 0.65 eV or more, the measured difference was typically a third of that, so a ranking of metals is the calculation's, and may not hold in real contacts. The 25 electron barriers that were calculated at 0.6 eV or less, with 1.5 eV or more for holes, were 0.5 eV too low on average. About a fifth of the library was added after this comparison: most of its magnets, ordered alloys and semimetals, every crystal of over 24 atoms, and those with Pr, Nd or a noble gas. Eleven electron barriers with those metals, seven of them Cr's, were then 0.77 eV off, or 0.43 without Cr on BN, which was 2.2 eV too low. Three more were stopped unfinished.", "properties": {"electron barrier": {"bar": "missed, with an error in a change of substrate of 0.63 eV, against a bar of 0.40 and 1.31 for predicting no change", "least_change_taken_as_resolved": "0.65 eV"}, "hole barrier": {"bar": "missed, with an error in a change of substrate of 0.80 eV, against a bar of 0.40 and 1.71 for predicting no change", "least_change_taken_as_resolved": "0.8 eV"}}, "failed": {"a barrier's change between two metals on one substrate": "an error of 0.44 eV, against a bar of 0.40 and 0.38 for predicting no change", "work of separation": "an error in a change of 1.04 J/m², against a bar of 0.45 and 0.54 for predicting no change"}}, "known_limit": "Against measurements of liquid metals on crystals with a gap, this method's works of separation did worse than predicting no change. They are those of ideal, clean faces, and can be many times the measured ones, above all on diamond, SiC and nitrides. Our DFT code often warns that a k-mesh, which is shifted off Γ, lacks the crystal's symmetry. For 107 bulk crystals with that warning, the HSE06 gaps were within 0.1 eV of VASP's. Its effect on the slabs is untested.", "warnings": ["Nothing tests how far the two crystals would react in time, or whether this interface could be grown. Other faces, endings or oxygen contents can give very different values."], "caution": "Some of these results are doubtful; see the notes after them.", "substrate": {"formula": "SiC", "space_group": "F-43m", "lattice_lengths_A": [4.35, 4.35, 4.35], "face": "(110)", "cells_in_the_ending": 1, "outer_planes_before_relaxing": "SiC, SiC at 1.5 Å", "on_the_relaxed_bare_face": "each element's outermost atom lies at a depth of 0.0 Å for C and 0.2 Å for Si", "hse06_gap_eV": 2.22, "r2scan_rvv10_gap_without_spin_orbit_coupling_eV": 1.68, "spin_orbit_coupling_included": false, "bare_ionisation_energy_eV": 6.72, "bare_electron_affinity_eV": 4.49}, "film": {"formula": "Nb3Au", "space_group": "Pm-3n", "lattice_lengths_A": [5.203, 5.203, 5.203], "face": "(110)", "cells_in_the_ending": 1, "outer_planes_before_relaxing": "Nb₂, Nb₂ at 0.9 Å, Au₂ at 1.8 Å, Nb₂ at 2.8 Å", "on_the_relaxed_bare_face": "each element's outermost atom lies at a depth of 0.0 Å for Nb and 1.3 Å for Au", "note": "The lattice lengths are the unstrained crystal's, and the bare levels the strained film's.", "bare_work_function_eV": 4.08}, "fit": "1 cell of Nb₃Au(110) on 3 of SiC(110), with [001] along [1-1-2], in 40.1 Å² and 104 atoms; the film is strained by +2.4% and +2.4% in the plane and −2.7% along its normal", "values": {"electron_barrier_eV": 0.62, "hole_barrier_eV": 1.6, "work_of_separation_J_per_m2": 4.43, "shortest_distance_across_A": 2.2, "interface_dipole_eV": -1.03}, "standard_errors": {}, "definitions": {"electron_barrier_eV": "The substrate's conduction edge less the Fermi level.", "hole_barrier_eV": "The Fermi level less the substrate's valence edge.", "work_of_separation_J_per_m2": "The energy to part the interface into two relaxed slabs, with the film still strained.", "shortest_distance_across_A": "The shortest distance between an atom of the substrate and one of the film.", "interface_dipole_eV": "How far joining raises the film's levels against the substrate's, from where a common vacuum level puts them."}, "search": ["the learned potential PET-MAD, with D3's dispersion, relaxed 32 placings of 3 pairs of endings, and has a work of separation of 4.67 J/m² for this one", "SiC ends, before relaxing and in one cell of its face, in SiC, SiC at 1.5 Å", "Nb₃Au ends, before relaxing and in one cell of its face, in Nb₂, Nb₂ at 0.9 Å, Au₂ at 1.8 Å, Nb₂ at 2.8 Å"], "other_endings": ["in the same DFT with Nb₃Au ending in Au, Nb₂ at 0.9 Å, Nb₂ at 1.8 Å, Nb₂ at 2.8 Å (the cut goes through a plane of Au₂, and leaves it partly filled, with Au), which ranks 0.89 J/m² behind: electron barrier 0.59 eV, hole barrier 1.63 eV, dipole −0.76 eV and work of separation 3.67 J/m², with a bare work function of 4.33 eV for Nb₃Au and Nb–C nearest across (its joined cell's furthest atom, of Nb, moved 0.64 Å; less sure, for states deep in a bare slab's gap)", "in the same DFT with Nb₃Au ending in Nb₂, Au₂ at 0.9 Å, Nb₂ at 1.8 Å, Nb₂ at 2.8 Å, which ranks 1.03 J/m² behind: electron barrier 0.65 eV, hole barrier 1.57 eV, dipole −1.13 eV and work of separation 3.38 J/m², with a bare work function of 4.01 eV for Nb₃Au and Nb–C nearest across (its joined cell's furthest atom, of Si, moved 0.32 Å; less sure, for states deep in a bare slab's gap)"], "bonding": "shortest distance across 2.20 Å (Nb–C, the film's atom first); contacts within 1.17 times their covalent radii and 0.7 Å of both atoms' shortest: Nb–C 12.5 per nm² at 2.20–2.46 Å, Nb–Si 19.9 per nm² at 2.54–2.83 Å", "structure": {"cell_A": [[3.076, 4.35, 0.0], [-6.152, 4.35, 0.0], [0.0, 0.0, 44.8]], "symbols": "Si C Si C Si C Si C Si C Si C Si C Si C Si C Si C Si C Si C Si C Si C Si C Si C Si C Si C Si C Si C Si C Si C Si C Si C Si C Si C Si C Si C Si C Si C Si C Si C Si C Si C Si C Si C Nb Nb Au Au Nb Nb Nb Nb Nb Nb Au Au Nb Nb Nb Nb Nb Nb Au Au Nb Nb Nb Nb Nb Nb Au Au Nb Nb Nb Nb", "substrate_atoms": 72, "positions_from_the_learned_potential_A": [[-1.54, 6.3, 6.92], [-3.08, 5.48, 6.68], [-3.08, 4.35, 8.15], [-4.62, 3.29, 8.19], [-1.54, 6.52, 9.76], [-3.08, 5.43, 9.73], [-3.08, 4.35, 11.27], [-4.62, 3.27, 11.28], [-1.54, 6.53, 12.81], [-3.08, 5.44, 12.81], [-3.08, 4.35, 14.35], [-1.54, 7.61, 14.35], [-1.54, 6.53, 15.89], [-3.08, 5.44, 15.89], [-3.08, 4.35, 17.43], [-1.54, 7.61, 17.43], [-1.54, 6.53, 18.96], [-3.08, 5.43, 18.96], [-3.08, 4.34, 20.49], [-1.55, 7.61, 20.51], [-1.55, 6.51, 22.05], [-3.09, 5.42, 22.04], [-3.07, 4.25, 23.53], [-1.53, 7.49, 23.62], [-4.62, 6.3, 6.92], [-0.0, 1.13, 6.68], [-0.0, 0.0, 8.15], [1.54, 3.29, 8.19], [-4.62, 6.52, 9.76], [-0.0, 1.08, 9.73], [-0.0, 0.0, 11.27], [1.54, 3.27, 11.28], [-4.61, 6.53, 12.81], [0.0, 1.09, 12.81], [-6.15, 4.35, 14.35], [1.54, 3.26, 14.35], [1.54, 2.18, 15.89], [0.0, 1.09, 15.89], [-6.15, 4.35, 17.43], [1.54, 3.26, 17.43], [-4.61, 6.52, 18.96], [-0.0, 1.09, 18.96], [3.07, 4.34, 20.49], [1.54, 3.25, 20.5], [-4.62, 6.51, 22.05], [0.0, 1.08, 22.03], [-3.06, 8.59, 23.5], [1.47, 3.26, 23.54], [-1.54, 1.95, 6.92], [-0.0, 5.48, 6.68], [-0.0, 4.35, 8.15], [-1.54, 3.29, 8.19], [-1.54, 2.17, 9.76], [-0.0, 5.43, 9.73], [-0.0, 4.35, 11.27], [-1.54, 3.27, 11.28], [-1.54, 2.18, 12.81], [0.0, 5.44, 12.81], [0.0, 4.35, 14.35], [-1.54, 3.26, 14.35], [-1.54, 2.18, 15.89], [0.0, 5.44, 15.89], [0.0, 4.35, 17.43], [-1.54, 3.26, 17.43], [-1.54, 2.18, 18.96], [0.0, 5.45, 18.95], [0.01, 4.36, 20.46], [-1.52, 3.28, 20.5], [-1.52, 2.21, 22.06], [0.02, 5.51, 21.94], [-0.0, 4.44, 23.42], [-1.46, 3.3, 23.59], [-2.98, 5.9, 38.12], [-3.25, 2.82, 38.12], [-5.47, 4.4, 37.48], [-0.76, 4.32, 37.47], [1.55, 2.69, 36.64], [-1.63, 1.67, 36.64], [-3.12, 4.37, 35.67], [-1.57, 6.54, 35.67], [0.02, 3.78, 34.85], [-0.09, 0.59, 34.85], [-2.33, 2.18, 33.92], [-3.89, 6.54, 33.91], [-1.59, 4.91, 33.06], [-4.64, 3.81, 33.05], [-0.03, 2.19, 32.13], [1.5, 4.37, 32.14], [-3.09, 5.98, 31.21], [-3.12, 2.74, 31.21], [-5.42, 4.36, 30.35], [-0.8, 4.36, 30.34], [1.49, 2.75, 29.44], [-1.57, 1.62, 29.44], [-3.1, 4.35, 28.57], [-1.59, 6.55, 28.51], [-0.2, 3.76, 27.62], [0.07, 0.59, 27.68], [-2.47, 2.21, 26.76], [-3.77, 6.45, 26.76], [-1.6, 4.81, 25.59], [-4.55, 3.87, 25.7], [-0.08, 2.18, 25.06], [1.51, 4.34, 25.5]], "relaxed_positions_A": [[-1.54, 6.3, 6.92], [-3.08, 5.48, 6.68], [-3.08, 4.35, 8.15], [-4.62, 3.29, 8.19], [-1.54, 6.52, 9.76], [-3.08, 5.43, 9.73], [-3.08, 4.35, 11.27], [-4.62, 3.27, 11.28], [-1.54, 6.53, 12.81], [-3.08, 5.44, 12.81], [-3.08, 4.35, 14.35], [-1.54, 7.61, 14.35], [-1.54, 6.53, 15.89], [-3.08, 5.44, 15.89], [-3.08, 4.35, 17.43], [-1.54, 7.61, 17.43], [-1.54, 6.52, 18.97], [-3.08, 5.43, 18.97], [-3.08, 4.34, 20.51], [-1.55, 7.61, 20.52], [-1.55, 6.51, 22.06], [-3.09, 5.42, 22.06], [-3.09, 4.26, 23.56], [-1.53, 7.48, 23.65], [-4.62, 6.3, 6.92], [-0.0, 1.13, 6.68], [-0.0, 0.0, 8.15], [1.54, 3.29, 8.19], [-4.62, 6.52, 9.76], [-0.0, 1.08, 9.73], [-0.0, 0.0, 11.27], [1.54, 3.27, 11.28], [-4.61, 6.53, 12.81], [0.0, 1.09, 12.81], [-6.15, 4.35, 14.35], [1.54, 3.26, 14.35], [1.54, 2.18, 15.89], [0.0, 1.09, 15.89], [-6.15, 4.35, 17.43], [1.54, 3.26, 17.43], [-4.61, 6.52, 18.97], [-0.0, 1.09, 18.96], [3.07, 4.34, 20.5], [1.54, 3.25, 20.51], [-4.62, 6.51, 22.06], [-0.0, 1.08, 22.05], [-3.06, 8.58, 23.52], [1.47, 3.25, 23.55], [-1.54, 1.95, 6.92], [-0.0, 5.48, 6.68], [-0.0, 4.35, 8.15], [-1.54, 3.29, 8.19], [-1.54, 2.17, 9.76], [-0.0, 5.43, 9.73], [-0.0, 4.35, 11.27], [-1.54, 3.27, 11.28], [-1.54, 2.18, 12.81], [0.0, 5.44, 12.81], [0.0, 4.35, 14.35], [-1.54, 3.26, 14.35], [-1.54, 2.18, 15.89], [0.0, 5.44, 15.89], [0.0, 4.35, 17.43], [-1.54, 3.26, 17.43], [-1.54, 2.18, 18.97], [0.0, 5.45, 18.95], [0.01, 4.36, 20.48], [-1.53, 3.28, 20.51], [-1.52, 2.22, 22.08], [0.02, 5.51, 21.96], [0.0, 4.44, 23.43], [-1.46, 3.32, 23.62], [-2.95, 5.91, 38.18], [-3.22, 2.83, 38.18], [-5.45, 4.41, 37.54], [-0.73, 4.33, 37.54], [1.58, 2.7, 36.7], [-1.6, 1.68, 36.7], [-3.09, 4.38, 35.73], [-1.55, 6.55, 35.74], [0.05, 3.79, 34.91], [-0.06, 0.6, 34.91], [-2.31, 2.19, 33.99], [-3.86, 6.55, 33.98], [-1.56, 4.92, 33.12], [-4.61, 3.82, 33.12], [-0.01, 2.2, 32.2], [1.53, 4.38, 32.2], [-3.06, 5.99, 31.27], [-3.1, 2.75, 31.27], [-5.4, 4.37, 30.41], [-0.77, 4.37, 30.4], [1.51, 2.75, 29.53], [-1.54, 1.61, 29.5], [-3.08, 4.31, 28.61], [-1.58, 6.55, 28.56], [-0.18, 3.77, 27.66], [0.08, 0.55, 27.71], [-2.44, 2.19, 26.82], [-3.8, 6.43, 26.83], [-1.56, 4.79, 25.59], [-4.58, 3.86, 25.72], [-0.09, 2.16, 25.1], [1.51, 4.31, 25.51]], "largest_force_eV_per_A": 0.019}, "notes_on_the_results": {"warnings": ["Alone, the slab of SiC has states deep in its gap, as a face that isn't fully reconstructed does. Its bare levels, the dipole and the work may therefore be far from a real surface's, and so may the line-up where the crystals hardly bond."]}, "run_times": ["structure search with the learned potential PET-MAD and D3 (104 atoms): 271 s on 16 vCPUs (AMD EPYC).", "r²SCAN+rVV10 potentials and edges of a bulk crystal in our DFT code (2 atoms): 6 s on 16 vCPUs (Intel Xeon).", "HSE06 band edges of a bulk crystal in our DFT code (2 atoms): 8 s on 16 vCPUs (Intel Xeon).", "r²SCAN+rVV10 relaxation of a slab in our DFT code, 7 runs (32 to 104 atoms): 44 to 259 s each on 16 vCPUs (AMD EPYC, Intel Xeon).", "r²SCAN+rVV10 single point of a slab in our DFT code, 7 runs (32 to 104 atoms): 30 to 182 s each on 16 vCPUs (AMD EPYC)."]}